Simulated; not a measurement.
{"formula": "Ti6MnGe2", "space_group": "P-62m", "property": "orbital make-up of the electronic states", "method": {"name": "r²SCAN, with Löwdin's projections of the states", "program": "our DFT code", "known_error": "In our tests on 61 crystals, our DFT code and VASP agreed within 0.05 eV on a centre and 1 point on a share nine times in ten, but another choice of orbitals often changes a share by 10 to 60% of itself, and typically moves a centre by 0.1 eV, or by 0.3 for an early metal's d and 0.7 for a metal's p."}, "notes": ["Our DFT code projects the states on free atoms' orbitals, made orthogonal by Löwdin's method, and our own script averages over energy, so counts and shares are approximate.", "A shell's centre is the mean energy of the middle 80% of its filled states, over all its element's atoms, and its marks are the means around their 10% and 90% points. Its count includes its share of the bonds, so a formally empty shell has one too.", "Energies are from the Fermi level, and states are counted down to −12 eV, or −17 for Ti 3d, Ge 4s and Ge 4p. A shell may have gaps between its marks, so its centre is a mean and needn't be a level. Weight in a distant band can pull a mark far out, and the centre too.", "Densities of states are of both spins, and are converged to about 5%, except beside narrow peaks and in dips. Those at the Fermi level are averaged over about 0.1 eV, so beside a steep edge they take in its tail.", "The rest of the states lies in shells that aren't named, such as most elements' outer s, or in no orbital, as between the atoms. Most metals' empty p shells aren't projected on, so their neighbours' counts and shares take in part of that weight.", "The remaining notes are on the crystal's structure and ground state.", "r²SCAN can give a metal moments that are too large, or that the real one lacks, and can choose the wrong order."], "structure": {"cell": {"a": 7.008, "c": 3.377}, "sites": [["Ti", "3f", 0.405, 0, 0], ["Ti", "3g", 0.7511, 0, 0.5], ["Mn", "1a", 0, 0, 0], ["Ge", "2d", "1/3", "2/3", 0.5]], "relaxed_in": "r²SCAN", "starting_structure": "a guess, made by putting other elements into a known structure and scaling its cell"}, "values": {"filled_shells": {"Ti 3d": {"electrons_per_atom": 2.9, "centre_eV": -1.4, "lower_mark_eV": -3.5, "upper_mark_eV": -0.2}, "Mn 3d": {"electrons_per_atom": 5.9, "centre_eV": -2.12, "lower_mark_eV": -3.1, "upper_mark_eV": -0.8}, "Ge 4s": {"electrons_per_atom": 1.4, "centre_eV": -8.98, "lower_mark_eV": -10.0, "upper_mark_eV": -6.0}, "Ge 4p": {"electrons_per_atom": 3.3, "centre_eV": -2.9, "lower_mark_eV": -4.6, "upper_mark_eV": -1.1}}, "states_at_the_fermi_level_per_eV_per_atom": 0.77, "mean_states_per_eV_per_atom_in_ranges_from_the_fermi_level": {"−1.5 to 0 eV": 1.07, "−0.3 to 0 eV": 1.11, "0 to 0.3 eV": 0.82, "0 to 1.5 eV": 0.86}, "shares_at_the_fermi_level_percent": {"Ti 3d": 81, "Mn 3d": 7, "Ge 4p": 4, "the rest": 8}, "states_at_the_fermi_level_per_eV_per_atom_of_its_element": {"Ti 3d": 0.94, "Mn 3d": 0.48, "Ge 4s": 0.007, "Ge 4p": 0.14}}, "ground_state": {"method": "r²SCAN", "program": "our DFT code", "energy_above_hull_meV_per_atom": 52, "magnetic_order": "ferromagnetic"}, "notes_on_the_results": {"notes": ["Within 1.5 eV of the Fermi level the density of states, per eV and atom and averaged over about 0.1 eV, is highest (1.34) at −0.75 eV. It stays above half of that from −1.83 to +0.93 eV, which reaches beyond those 1.5 eV. Within 1.5 eV of the Fermi level it is lowest (0.66) at +0.95 eV."]}, "run_times": {"this_property": ["Our DFT code, r²SCAN single point with density of states (9 atoms, 396 k-points, 2,299-point k-mesh for the density of states, spin-polarised): 55 s on 16 vCPUs (AMD EPYC)."]}}